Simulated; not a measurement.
{"material": "I4/mmm MoSi₂(001) on Amm2 BaTiO₃(100)", "family": "metals on semiconductors and insulators", "design": {"substrate": "BaTiO3 Amm2", "film": "MoSi2", "fit": 1}, "method": "One abrupt interface between two stoichiometric slabs in vacuum, at 0 K, with the film strained to the substrate. Indices are on the axes of each space group's standard setting. Each crystal was relaxed beforehand in r²SCAN+rVV10 in VASP. The learned potential PET-MAD ranked its faces and endings, and with D3 chose the arrangement, and but for magnetic metals and some other magnets set the film's thinning and inner displacements and each slab's far face, which DFT holds as they are. r²SCAN+rVV10 in our DFT code (PAW, 480 eV, dipole correction) relaxed up to 6 Å on each side of the interface, and the same atoms of each slab alone, for up to three pairs of endings. The values are those of the pair with the highest work of separation less the cost of its two cuts, which is the potential's less what the bare slabs gain in DFT. Band edges are those of the unstrained bulk crystals in HSE06, plus any spin–orbit shift from r²SCAN in VASP, lined up by the atoms' potentials in each slab's middle, and followed to the interface along any field there.", "check_against_measurements": {"summary": "The barriers were compared with published measurements on 249 pairs, whatever face was measured and with a pair's two barriers related by its measured gap, and were 0.45 eV off for electrons and 0.53 for holes (root mean square), with the largest misses on wide gaps. Their differences between two substrates under one metal beat predicting none, though for electrons only narrowly without the gaps of over 5 eV, but those between two metals on one substrate didn't: they were 0.44 eV off against 0.38, though 70% of those measured at 0.2 eV or more had the right sign. The works were compared with those of 62 pairs, mostly from liquid drops on ceramics or glass and then raised by 28% (the median by which the solid metals' calculated surface energies exceed their liquids' measured surface tensions), and were 0.76 J/m² too high on average, most of all on nitrides, SiC and diamond, and their differences were worse than predicting none (1.04 against 0.54 J/m²). The dipole is unchecked. Where two metals' barriers were calculated to differ by 0.65 eV or more, the measured difference was typically a third of that, so a ranking of metals is the calculation's, and may not hold in real contacts. The 25 electron barriers that were calculated at 0.6 eV or less, with 1.5 eV or more for holes, were 0.5 eV too low on average. About a fifth of the library was added after this comparison: most of its magnets, ordered alloys and semimetals, every crystal of over 24 atoms, and those with Pr, Nd or a noble gas. Eleven electron barriers with those metals, seven of them Cr's, were then 0.77 eV off, or 0.43 without Cr on BN, which was 2.2 eV too low. Three more were stopped unfinished.", "properties": {"electron barrier": {"bar": "missed, with an error in a change of substrate of 0.63 eV, against a bar of 0.40 and 1.31 for predicting no change", "least_change_taken_as_resolved": "0.65 eV"}, "hole barrier": {"bar": "missed, with an error in a change of substrate of 0.80 eV, against a bar of 0.40 and 1.71 for predicting no change", "least_change_taken_as_resolved": "0.8 eV"}}, "failed": {"a barrier's change between two metals on one substrate": "an error of 0.44 eV, against a bar of 0.40 and 0.38 for predicting no change", "work of separation": "an error in a change of 1.04 J/m², against a bar of 0.45 and 0.54 for predicting no change"}}, "known_limit": "Against measurements of liquid metals on crystals with a gap, this method's works of separation did worse than predicting no change. They are those of ideal, clean faces, and can be many times the measured ones, above all on diamond, SiC and nitrides.", "warnings": ["Nothing tests how far the two crystals would react in time, or whether this interface could be grown. Other faces, endings or oxygen contents can give very different values."], "caution": "Some of these results are doubtful; see the notes after them.", "substrate": {"formula": "BaTiO3", "space_group": "Amm2", "lattice_lengths_A": [3.972, 5.668, 5.683], "face": "(100)", "cells_in_the_ending": 1, "outer_planes_before_relaxing": "TiO₂, BaO at 2.0 Å", "on_the_relaxed_bare_face": "each element's outermost atom lies at a depth of 0.0 Å for O, 0.1 Å for Ti and 1.9 Å for Ba", "hse06_gap_eV": 3.52, "r2scan_rvv10_gap_without_spin_orbit_coupling_eV": 2.44, "spin_orbit_coupling_included": true, "bare_ionisation_energy_eV": 7.51, "bare_electron_affinity_eV": 4.0}, "film": {"formula": "MoSi2", "space_group": "I4/mmm", "lattice_lengths_A": [3.198, 3.198, 7.817], "face": "(001)", "cells_in_the_ending": 1, "outer_planes_before_relaxing": "Si, Mo at 1.3 Å, Si at 2.6 Å", "on_the_relaxed_bare_face": "each element's outermost atom lies at a depth of 0.0 Å for Si and 1.2 Å for Mo", "note": "The lattice lengths are the unstrained crystal's, and the bare levels the strained film's.", "bare_work_function_eV": 4.61}, "fit": "8 cells of MoSi₂(001) on 5 of BaTiO₃(100), with [1-10] along [031], in 80.5 Å² and 197 atoms; the film is strained by −0.7% and −0.9% in the plane and +0.5% along its normal", "values": {"electron_barrier_eV": 0.15, "hole_barrier_eV": 3.36, "work_of_separation_J_per_m2": 1.66, "shortest_distance_across_A": 1.69, "interface_dipole_eV": 0.47}, "standard_errors": {"electron_barrier_eV": 0.2, "hole_barrier_eV": 0.2, "interface_dipole_eV": 0.2}, "definitions": {"electron_barrier_eV": "The substrate's conduction edge less the Fermi level.", "hole_barrier_eV": "The Fermi level less the substrate's valence edge.", "work_of_separation_J_per_m2": "The energy to part the interface into two relaxed slabs, with the film still strained.", "shortest_distance_across_A": "The shortest distance between an atom of the substrate and one of the film.", "interface_dipole_eV": "How far joining raises the film's levels against the substrate's, from where a common vacuum level puts them.", "standard_errors": "Rough allowances for tied endings, a field in a slab, charge in r²SCAN's bands or a semimetal's gap on the k-mesh. They aren't statistical, and leave out the method's own error."}, "search": ["the learned potential PET-MAD, with D3's dispersion, relaxed 32 placings of 2 pairs of endings, and has a work of separation of 1.62 J/m² for this one", "BaTiO₃ ends, before relaxing and in one cell of its face, in TiO₂, BaO at 2.0 Å", "MoSi₂ ends, before relaxing and in one cell of its face, in Si, Mo at 1.3 Å, Si at 2.6 Å"], "other_endings": ["in the same DFT with BaTiO₃ ending in BaO, TiO₂ at 2.0 Å, which ranks 1.14 J/m² behind: electron barrier 2.92 eV, hole barrier 0.59 eV, dipole +1.30 eV and work of separation 0.52 J/m², with a bare ionisation energy of 3.91 eV for BaTiO₃ and Si–O nearest across (its joined cell's furthest atom, of Si, moved 0.19 Å; less sure, for a field in a slab)"], "bonding": "shortest distance across 1.69 Å (Si–O, the film's atom first); contacts within 1.17 times their covalent radii and 0.7 Å of both atoms' shortest: Si–O 6.2 per nm² at 1.69–1.74 Å, Si–Ti 3.7 per nm² at 2.48–2.53 Å, Mo–Ti 1.2 per nm² at 3.33 Å", "structure": {"cell_A": [[-8.016, 4.013, 0.0], [-4.035, -8.027, 0.0], [0.0, 0.0, 44.8]], "symbols": "Ba O Ti O O Ba O Ti O O Ba O Ti O O Ba O Ti O O Ba O Ti O O Ba O Ti O O Ba O Ti O O Ba O Ti O O Ba O Ti O O Ba O Ti O O Ba O Ti O O Ba O Ti O O Ba O Ti O O Ba O Ti O O Ba O Ti O O Ba O Ti O O Ba O Ti O O Ba O Ti O O Ba O Ti O O Ba O Ti O O Ba O Ti O O Ba O Ti O O Ba O Ti O O Ba O Ti O O Ba O Ti O O Si Mo Si Si Mo Si Si Mo Si Si Mo Si Si Mo Si Si Mo Si Si Mo Si Si Mo Si Si Mo Si Si Mo Si Si Mo Si Si Mo Si Si Mo Si Si Mo Si Si Mo Si Si Mo Si Si Mo Si Si Mo Si Si Mo Si Si Mo Si Si Mo Si Si Mo Si Si Mo Si Si Mo Si", "substrate_atoms": 125, "positions_from_the_learned_potential_A": [[-8.03, -4.02, 7.24], [-5.97, -1.95, 7.2], [-6.05, -2.04, 9.09], [-5.99, -3.95, 9.1], [-7.97, -1.97, 9.1], [-8.03, -4.01, 11.14], [-5.97, -1.95, 11.13], [-6.07, -2.05, 13.1], [-5.98, -3.93, 13.1], [-7.95, -1.96, 13.1], [-8.03, -4.01, 15.09], [-5.97, -1.95, 15.09], [-6.07, -2.05, 17.07], [-5.98, -3.93, 17.07], [-7.95, -1.96, 17.07], [-8.03, -4.01, 19.06], [-5.97, -1.95, 19.06], [-6.03, -2.0, 20.9], [-5.97, -3.87, 21.07], [-7.89, -1.93, 21.08], [-7.96, -3.93, 23.02], [-5.92, -1.88, 23.44], [-5.86, -1.81, 25.26], [-6.37, -3.62, 25.62], [-7.55, -1.07, 25.64], [-8.02, -0.0, 7.24], [-5.96, 2.06, 7.2], [-6.04, 1.97, 9.09], [-5.98, 0.07, 9.1], [-7.96, 2.05, 9.1], [-8.02, 0.0, 11.14], [-5.96, 2.06, 11.13], [-6.06, 1.97, 13.1], [-5.97, 0.08, 13.1], [-7.94, 2.06, 13.1], [-8.02, 0.01, 15.09], [-5.96, 2.06, 15.09], [-6.06, 1.97, 17.07], [-5.97, 0.08, 17.07], [-7.94, 2.06, 17.07], [-8.02, 0.01, 19.06], [-5.96, 2.06, 19.06], [-6.02, 2.0, 20.99], [-5.97, 0.07, 21.07], [-7.96, 2.03, 21.07], [-7.98, 0.0, 23.05], [-6.07, 1.95, 23.22], [-5.63, 2.15, 25.12], [-5.15, 0.11, 25.6], [-8.25, 2.16, 25.56], [-4.02, -4.02, 7.24], [-1.96, -1.95, 7.2], [-2.04, -2.04, 9.09], [-9.99, 0.07, 9.1], [-3.95, -1.97, 9.1], [-4.02, -4.01, 11.14], [-1.96, -1.95, 11.13], [-2.05, -2.05, 13.1], [-9.98, 0.08, 13.1], [-3.94, -1.96, 13.1], [-4.02, -4.01, 15.09], [-1.96, -1.95, 15.09], [-2.05, -2.05, 17.07], [-9.98, 0.08, 17.07], [-3.94, -1.96, 17.07], [-4.02, -4.01, 19.06], [-1.96, -1.95, 19.06], [-2.02, -2.05, 20.97], [-1.99, -3.92, 21.04], [-3.96, -1.94, 21.08], [-4.05, -4.0, 22.99], [-1.99, -2.01, 23.11], [-2.02, -2.22, 24.96], [-9.99, -0.01, 24.86], [-3.89, -2.36, 25.59], [-4.01, -0.0, 7.24], [-5.98, -5.96, 7.2], [-6.06, -6.05, 9.09], [-1.97, 0.07, 9.1], [-7.98, -5.98, 9.1], [-4.01, 0.0, 11.14], [-5.98, -5.96, 11.13], [-6.08, -6.06, 13.1], [-1.96, 0.08, 13.1], [-7.96, -5.97, 13.1], [-4.01, 0.01, 15.09], [-5.98, -5.97, 15.09], [-6.08, -6.06, 17.07], [-1.96, 0.08, 17.07], [-7.96, -5.97, 17.07], [-4.01, 0.01, 19.06], [-5.98, -5.97, 19.06], [-6.06, -6.06, 21.05], [-1.97, 0.07, 21.07], [-8.01, -5.97, 21.08], [-4.0, 0.05, 22.96], [-5.99, -5.9, 22.96], [-6.07, -6.31, 24.96], [-2.14, -0.01, 24.84], [-7.9, -5.79, 24.88], [-8.01, 4.01, 7.24], [-9.98, -1.95, 7.2], [-10.07, -2.04, 9.09], [-10.0, -3.95, 9.1], [-3.96, -5.98, 9.1], [-12.04, -4.01, 11.14], [-9.98, -1.95, 11.13], [-10.08, -2.05, 13.1], [-10.0, -3.93, 13.1], [-3.95, -5.97, 13.1], [-12.05, -4.01, 15.09], [-9.98, -1.95, 15.09], [-10.08, -2.05, 17.07], [-10.0, -3.93, 17.07], [-3.95, -5.97, 17.07], [-12.05, -4.01, 19.06], [-9.98, -1.95, 19.06], [-10.09, -2.04, 21.03], [-9.99, -3.98, 21.08], [-3.94, -5.99, 21.06], [-8.0, 3.92, 23.04], [-9.9, -1.91, 22.95], [-10.33, -2.05, 24.89], [-9.95, -3.87, 24.86], [-4.08, -6.01, 24.79], [-3.58, -2.73, 37.6], [-4.6, -4.73, 36.35], [-3.59, -2.73, 35.09], [-2.58, -0.72, 33.79], [-3.59, -2.72, 32.51], [-4.59, -4.72, 31.22], [-3.59, -2.7, 29.92], [-4.58, -4.7, 28.68], [-3.71, -2.65, 27.31], [-7.59, -0.72, 37.6], [-8.6, -2.73, 36.35], [-7.59, -0.72, 35.09], [-6.59, 1.29, 33.79], [-7.6, -0.72, 32.51], [-8.61, -2.73, 31.22], [-7.62, -0.71, 29.92], [-8.61, -2.75, 28.67], [-7.67, -0.78, 27.31], [-8.59, 2.29, 37.6], [-9.6, 0.28, 36.35], [-8.59, 2.29, 35.09], [-11.62, -3.73, 33.79], [-8.59, 2.29, 32.51], [-9.6, 0.3, 31.21], [-8.59, 2.3, 29.9], [-9.6, 0.33, 28.63], [-8.43, 2.31, 27.27], [-5.6, -6.74, 37.6], [-2.58, -0.72, 36.35], [-5.6, -6.74, 35.09], [-4.6, -4.73, 33.79], [-5.6, -6.74, 32.51], [-2.58, -0.72, 31.21], [-5.6, -6.73, 29.9], [-2.56, -0.72, 28.61], [-5.47, -6.71, 27.37], [-4.58, 0.28, 37.6], [-5.59, -1.72, 36.35], [-4.58, 0.28, 35.09], [-7.61, -5.73, 33.79], [-4.58, 0.29, 32.51], [-5.6, -1.72, 31.22], [-4.57, 0.27, 29.9], [-5.64, -1.74, 28.67], [-4.7, 0.18, 27.27], [-9.61, -4.73, 37.6], [-6.59, 1.29, 36.35], [-9.61, -4.73, 35.09], [-8.6, -2.72, 33.79], [-9.61, -4.73, 32.51], [-6.59, 1.28, 31.21], [-9.59, -4.76, 29.92], [-6.59, 1.26, 28.65], [-9.65, -4.71, 27.4], [-10.61, -1.72, 37.6], [-11.62, -3.73, 36.35], [-10.61, -1.72, 35.09], [-9.6, 0.29, 33.79], [-10.61, -1.72, 32.51], [-11.61, -3.73, 31.22], [-10.59, -1.7, 29.92], [-11.59, -3.72, 28.68], [-10.6, -1.68, 27.38], [-6.6, -3.73, 37.6], [-7.61, -5.74, 36.35], [-6.6, -3.73, 35.09], [-5.59, -1.72, 33.79], [-6.6, -3.73, 32.51], [-7.61, -5.75, 31.21], [-6.61, -3.75, 29.92], [-7.6, -5.76, 28.6], [-6.56, -3.75, 27.31]], "relaxed_positions_A": [[-8.03, -4.02, 7.24], [-5.97, -1.95, 7.2], [-6.05, -2.04, 9.09], [-5.99, -3.95, 9.1], [-7.97, -1.97, 9.1], [-8.03, -4.01, 11.14], [-5.97, -1.95, 11.13], [-6.07, -2.05, 13.1], [-5.98, -3.93, 13.1], [-7.95, -1.96, 13.1], [-8.03, -4.01, 15.09], [-5.97, -1.95, 15.09], [-6.07, -2.05, 17.07], [-5.98, -3.93, 17.07], [-7.95, -1.96, 17.07], [-8.03, -4.01, 19.06], [-5.97, -1.95, 19.06], [-6.03, -2.0, 20.92], [-5.97, -3.88, 21.07], [-7.9, -1.93, 21.08], [-7.99, -3.94, 23.05], [-5.92, -1.91, 23.44], [-5.85, -1.86, 25.27], [-6.32, -3.73, 25.62], [-7.57, -1.14, 25.66], [-8.02, -0.0, 7.24], [-5.96, 2.06, 7.2], [-6.04, 1.97, 9.09], [-5.98, 0.07, 9.1], [-7.96, 2.05, 9.1], [-8.02, 0.0, 11.14], [-5.96, 2.06, 11.13], [-6.06, 1.97, 13.1], [-5.97, 0.08, 13.1], [-7.94, 2.06, 13.1], [-8.02, 0.01, 15.09], [-5.96, 2.06, 15.09], [-6.06, 1.97, 17.07], [-5.97, 0.08, 17.07], [-7.94, 2.06, 17.07], [-8.02, 0.01, 19.06], [-5.96, 2.06, 19.06], [-6.03, 2.0, 21.08], [-5.97, 0.05, 21.07], [-7.98, 2.04, 21.07], [-7.97, -0.01, 23.06], [-6.05, 2.0, 23.11], [-5.72, 2.17, 25.19], [-5.15, 0.02, 25.52], [-8.11, 2.13, 25.48], [-4.02, -4.02, 7.24], [-1.96, -1.95, 7.2], [-2.04, -2.04, 9.09], [-9.99, 0.07, 9.1], [-3.95, -1.97, 9.1], [-4.02, -4.01, 11.14], [-1.96, -1.95, 11.13], [-2.05, -2.05, 13.1], [-9.98, 0.08, 13.1], [-3.94, -1.96, 13.1], [-4.02, -4.01, 15.09], [-1.96, -1.95, 15.09], [-2.05, -2.05, 17.07], [-9.98, 0.08, 17.07], [-3.94, -1.96, 17.07], [-4.02, -4.01, 19.06], [-1.96, -1.95, 19.06], [-2.01, -2.06, 20.99], [-1.98, -3.92, 21.03], [-3.95, -1.94, 21.08], [-4.05, -3.98, 23.0], [-1.98, -2.01, 23.11], [-1.98, -2.21, 24.96], [-9.94, 0.0, 24.91], [-3.86, -2.4, 25.56], [-4.01, -0.0, 7.24], [-5.98, -5.96, 7.2], [-6.06, -6.05, 9.09], [-1.97, 0.07, 9.1], [-7.98, -5.98, 9.1], [-4.01, 0.0, 11.14], [-5.98, -5.96, 11.13], [-6.08, -6.06, 13.1], [-1.96, 0.08, 13.1], [-7.96, -5.97, 13.1], [-4.01, 0.01, 15.09], [-5.98, -5.97, 15.09], [-6.08, -6.06, 17.07], [-1.96, 0.08, 17.07], [-7.96, -5.97, 17.07], [-4.01, 0.01, 19.06], [-5.98, -5.97, 19.06], [-6.07, -6.06, 21.05], [-1.97, 0.09, 21.07], [-8.0, -5.96, 21.08], [-4.02, 0.04, 22.99], [-6.01, -5.9, 22.98], [-6.11, -6.29, 24.95], [-2.13, -0.02, 24.87], [-7.96, -5.83, 24.93], [-8.01, 4.01, 7.24], [-9.98, -1.95, 7.2], [-10.07, -2.04, 9.09], [-10.0, -3.95, 9.1], [-3.96, -5.98, 9.1], [-12.04, -4.01, 11.14], [-9.98, -1.95, 11.13], [-10.08, -2.05, 13.1], [-10.0, -3.93, 13.1], [-3.95, -5.97, 13.1], [-12.05, -4.01, 15.09], [-9.98, -1.95, 15.09], [-10.08, -2.05, 17.07], [-10.0, -3.93, 17.07], [-3.95, -5.97, 17.07], [-12.05, -4.01, 19.06], [-9.98, -1.95, 19.06], [-10.09, -2.04, 21.05], [-10.0, -3.96, 21.08], [-3.95, -5.97, 21.07], [-8.01, 3.94, 23.04], [-9.91, -1.88, 22.95], [-10.35, -2.02, 24.89], [-9.98, -3.84, 24.84], [-4.12, -5.98, 24.8], [-3.55, -2.75, 37.59], [-4.56, -4.75, 36.33], [-3.55, -2.75, 35.08], [-2.55, -0.74, 33.77], [-3.55, -2.75, 32.49], [-4.55, -4.75, 31.2], [-3.56, -2.71, 29.87], [-4.51, -4.72, 28.64], [-3.71, -2.68, 27.27], [-7.56, -0.74, 37.59], [-8.57, -2.75, 36.33], [-7.56, -0.74, 35.08], [-6.55, 1.27, 33.77], [-7.56, -0.74, 32.49], [-8.57, -2.75, 31.19], [-7.58, -0.73, 29.88], [-8.55, -2.77, 28.63], [-7.61, -0.78, 27.31], [-8.55, 2.27, 37.59], [-9.56, 0.26, 36.33], [-8.56, 2.27, 35.08], [-11.58, -3.75, 33.77], [-8.56, 2.27, 32.49], [-9.57, 0.27, 31.19], [-8.57, 2.28, 29.86], [-9.56, 0.34, 28.57], [-8.3, 2.35, 27.19], [-5.57, -6.76, 37.59], [-2.54, -0.74, 36.33], [-5.57, -6.76, 35.08], [-4.56, -4.75, 33.77], [-5.57, -6.76, 32.49], [-2.54, -0.74, 31.18], [-5.58, -6.73, 29.86], [-2.57, -0.75, 28.52], [-5.45, -6.69, 27.36], [-4.55, 0.26, 37.59], [-5.56, -1.74, 36.33], [-4.55, 0.26, 35.08], [-7.58, -5.76, 33.77], [-4.55, 0.26, 32.49], [-5.57, -1.75, 31.2], [-4.54, 0.23, 29.85], [-5.6, -1.78, 28.59], [-4.74, 0.11, 27.19], [-9.58, -4.75, 37.59], [-6.55, 1.27, 36.33], [-9.58, -4.75, 35.08], [-8.57, -2.75, 33.77], [-9.58, -4.75, 32.49], [-6.55, 1.26, 31.19], [-9.58, -4.79, 29.87], [-6.54, 1.24, 28.59], [-9.67, -4.68, 27.37], [-10.57, -1.74, 37.59], [-11.58, -3.75, 36.33], [-10.57, -1.74, 35.08], [-9.57, 0.26, 33.77], [-10.57, -1.74, 32.49], [-11.58, -3.75, 31.2], [-10.53, -1.73, 29.87], [-11.6, -3.75, 28.64], [-10.53, -1.77, 27.38], [-6.56, -3.75, 37.59], [-7.57, -5.76, 36.33], [-6.56, -3.75, 35.08], [-5.56, -1.74, 33.77], [-6.57, -3.75, 32.49], [-7.58, -5.76, 31.18], [-6.57, -3.78, 29.89], [-7.57, -5.78, 28.57], [-6.47, -3.8, 27.3]], "largest_force_eV_per_A": 0.056}, "notes_on_the_results": {"warnings": ["The Fermi level has reached r²SCAN's own conduction band, whose carriers hold it back, so the barriers are less sure. The edges are read just behind the relaxed atoms.", "The crystals have begun to react or mix, and the values include that. These atoms have lost at least half of their shortest bonds to their own crystal, and are bonded to the other: 2 O of BaTiO₃ (from Ti to Si)."]}, "run_times": ["structure search with the learned potential PET-MAD and D3 (197 atoms): 430 s on 16 vCPUs (AMD EPYC).", "r²SCAN+rVV10 potentials and edges of a bulk crystal in our DFT code (5 atoms): 17 s on 16 vCPUs (Intel Xeon).", "HSE06 band edges of a bulk crystal in our DFT code (5 atoms): 19 s on 16 vCPUs (Intel Xeon).", "r²SCAN+rVV10 relaxation of a slab in our DFT code, 5 runs (72 to 197 atoms): 45 to 1,179 s each on 16 vCPUs (AMD EPYC, Intel Xeon).", "r²SCAN+rVV10 single point of a slab in our DFT code, 2 runs (197 atoms): 171 to 307 s each on 60 vCPUs (AMD EPYC, Intel Xeon).", "r²SCAN+rVV10 single point of a slab in our DFT code, 3 runs (72 to 125 atoms): 40 to 133 s each on 16 vCPUs (AMD EPYC, Intel Xeon)."]}